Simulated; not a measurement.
{"solid": "HfF4", "about": "A crystal that was calculated as a possible film or rival in conductors' atomic layer deposition. It may be unstable, or no solid at these temperatures. It was relaxed from a database's structure, with no shaking. No other forms were searched, so this needn't be the lowest or the usual one.", "method": "Plane-wave PAW DFT, with no Hubbard U or spin–orbit coupling. rev-vdW-DF2 made the structures, and the other functionals are single points on those. Each energy had a search for lower electronic states, and is extrapolated to no smearing. optB88-vdW is close kin to rev-vdW-DF2, so their agreement shows little, and RPBE has no dispersion, which leaves layered and molecular crystals strained or unbound. Every functional's thermal terms come from rev-vdW-DF2's harmonic phonons (by phonopy), at a fixed volume, with no electronic, magnetic or configurational entropy. Melting, sublimation and other changes of phase are ignored.", "lab_check": "This sort of solid hasn't been checked against measurements here.", "formation_in_eV_an_atom": {"from": "solid Hf and F₂ as an ideal gas at 1 bar", "static_energy": {"rev-vdW-DF2": -3.845, "r²SCAN+rVV10": -4.116, "optB88-vdW": -3.944, "RPBE": -3.556}, "agreement_on_that": "The methods agree on the sign, and range over 0.56 eV an atom, or 14% of their mean.", "enthalpy_at_298_K": {"rev-vdW-DF2": -3.831, "r²SCAN+rVV10": -4.101, "optB88-vdW": -3.929, "RPBE": -3.541}, "free_energy_at_200_°C": {"rev-vdW-DF2": -3.507, "r²SCAN+rVV10": -3.778, "optB88-vdW": -3.606, "RPBE": -3.218}, "free_energy_at_300_°C": {"rev-vdW-DF2": -3.441, "r²SCAN+rVV10": -3.712, "optB88-vdW": -3.539, "RPBE": -3.152}, "free_energy_at_400_°C": {"rev-vdW-DF2": -3.376, "r²SCAN+rVV10": -3.646, "optB88-vdW": -3.474, "RPBE": -3.087}}, "in_rev-vdW-DF2": {"space_group": "C2/c (15)", "volume_in_Å³_an_atom": 12.23, "shortest_distances_in_Å": {"F–F": 2.381, "F–Hf": 2.059}, "structure": {"cell": {"a_Å": 7.725, "b_Å": 7.725, "c_Å": 7.72, "alpha": 116.782, "beta": 116.782, "gamma": 80.244}, "fractional_positions": "Hf 0.7860 0.2140 0.2500; Hf 0.2140 0.7860 0.7500; Hf 0.6340 0.7767 0.3332; Hf 0.2233 0.3660 0.1668; Hf 0.3660 0.2233 0.6668; Hf 0.7767 0.6340 0.8332; F 0.7414 0.6822 0.1064; F 0.3178 0.2586 0.3936; F 0.2586 0.3178 0.8936; F 0.6822 0.7414 0.6064; F 0.5987 0.1827 0.9244; F 0.8173 0.4013 0.5756; F 0.6071 0.3929 0.7500; F 0.3929 0.6071 0.2500; F 0.4978 0.7395 0.7832; F 0.2605 0.5022 0.7168; F 0.5022 0.2605 0.2168; F 0.7395 0.4978 0.2832; F 0.2766 0.9696 0.6496; F 0.0304 0.7234 0.8504; F 0.7234 0.0304 0.3504; F 0.9696 0.2766 0.1496; F 0.5000 0.0000 0.5000; F 0.0000 0.5000 0.0000; F 0.9365 0.8296 0.5448; F 0.1704 0.0635 0.9552; F 0.0635 0.1704 0.4552; F 0.8296 0.9365 0.0448; F 0.1827 0.5987 0.4244; F 0.4013 0.8173 0.0756"}, "phonons": {"atoms_in_the_supercell": 60, "highest_in_cm⁻¹_with_no_LO–TO_splitting": 687, "zero_point_energy_in_eV_an_atom": 0.053, "entropy_at_298_K_in_J/K_a_mole_of_formula_units": 117.4}}, "Kohn–Sham_gap_in_eV_on_the_k-mesh,_which_can_miss_the_band_edges_or_a_crossing": {"rev-vdW-DF2": 5.43, "r²SCAN+rVV10": 6.08, "optB88-vdW": 5.47, "RPBE": 5.64}, "doubts": ["Some of these results are doubtful; see the notes after them."], "notes_on_the_results": {"doubts": ["1.6% of its modes are imaginary, down to 91i cm⁻¹, so either this structure would distort or the supercell or its k-mesh is too small. They count as 50 cm⁻¹, which makes its entropy doubtful."]}, "run_times": ["rev-vdW-DF2 relaxation of a crystal (30 atoms): 22 s on 16 vCPUs (Intel Xeon).", "rev-vdW-DF2 single point, with a search for lower electronic states (30 atoms): 20 s on 16 vCPUs (AMD EPYC).", "r²SCAN+rVV10 single point, with a search for lower electronic states (30 atoms): 131 s on 16 vCPUs (Intel Xeon).", "optB88-vdW single point, with a search for lower electronic states (30 atoms): 22 s on 16 vCPUs (AMD EPYC).", "RPBE single point, with a search for lower electronic states (30 atoms): 48 s on 16 vCPUs (Intel Xeon).", "rev-vdW-DF2 forces for phonopy's finite displacements, in the DFT code (60 atoms): 723 s on 16 vCPUs (Intel Xeon)."]}